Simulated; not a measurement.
{"reaction": "HfI4 + CH3OH → Hf(CH3O)I3 + HI", "what": "Protolysis in the gas: the CH3O of CH3OH takes the place of I on Hf, and that leaves with its H.", "about": "One reaction of two uncharged molecules in the gas. The first is a precursor for atomic layer or chemical vapour deposition, a fragment of one or the product of its earlier exchanges, and the other a co-reactant, etchant, by-product or radical that it may meet. Such reactions run where doses overlap, and are only analogues of those on a surface. The reaction was listed by rule, so the same pair may react faster in another way, and its molecules may never have been made. Each is taken as a monomer, though some, such as BH3 and many of Al's, dimerise. Formulas show which atoms are joined, and no multiple bonds.", "method": {"program": "PySCF 2.15.1, in Gaussian basis sets with density fitting. Elements beyond Kr have scalar-relativistic core potentials, and lighter ones no relativity.", "search": "The learned potential OrbMol-v2 searched each molecule's shapes, conformers and spins. It sought the path from random guesses with the bonds half made, and by drawing the free molecules together, and followed each saddle down on both sides. Isomers of one complex are taken to interconvert freely.", "structures": "The lowest few forms of each molecule and the lowest path's saddles were relaxed in ωB97X-D3(BJ), in def2-TZVP with def2-SVP on C and H. So were that path's intermediates, and the reactants' complex and the deepest one where the potential binds them by over 34 kJ/mol, in one whole spin. That functional also gave the harmonic vibrations (by finite differences), the dipoles, the Mayer bond orders and the Hirshfeld charges, whose free atoms are spherical, spin-restricted Hartree–Fock ones.", "energies": "Single points on those structures in def2-TZVPD, with no counterpoise correction. ωB97M-V is the main method, and each molecule has the spin that is lowest in it. Open shells are unrestricted, and so is a singlet saddle, pair's complex or molecule with a partly filled d shell, where ωB97X-D3(BJ) finds that lower. Those states were tested for stability only in that functional, from which the others start. The d⁰ molecules of Cr, Ru and Os were tested too, unless a doubt says otherwise, but are taken as open shells only where all four functionals prefer that by 8 kJ/mol or more, since exact exchange favours it. Other singlet molecules are restricted and untested. r²SCAN has no exact exchange, and usually puts barriers too low. Spin–orbit coupling is left out, but for the levels of free O, OH and halogen atoms, which are from separate first-order PBE0 runs in our DFT code.", "CCSD(T)": "On restricted Hartree–Fock orbitals with a frozen core, in def2-TZVPP, plus MP2's change on going to def2-QZVPP. It isn't extrapolated to a complete basis. Transition metals' outer s and p shells, and the d shells of Ga to Br and In to I, are correlated in these valence bases with no counterpoise correction, which overbinds their saddles and complexes (by up to 26 kJ/mol, or 39%, in a few tests in MP2).", "thermal_terms": "Ideal gases at 1 bar, of rigid rotors with unscaled harmonic vibrations, each in one conformer. The entropy of modes under about 100 cm⁻¹ is damped by Grimme's formula. All the methods share these terms.", "rates": "Transition-state theory from the free reactants over each saddle, with Eckart's tunnelling. That is in series with their meeting, as hard spheres 5 Å across, and with the products' parting, by detailed balance with such a meeting (or for a single product, with its falling apart at kT/h). They're forward rates, in the limit of high pressure, with any complex in a steady state. An error of 10 kJ/mol changes one eightfold at 300 °C. The shared entropies' error can be tenfold too, and isn't in the spread."}, "known_errors": ["Against measurements on small molecules, ωB97M-V missed three of our five marks. Its reaction enthalpies are off by 7 kJ/mol on average (8%) in 27 cases with no transition metal, which passed, and by 20 (24%) in 14 with one, which missed. Its 16 rates of abstraction are off threefold on average, which passed. Its 12 other rates are off twentyfold, and their changes between like cases by 106%, which missed. The worst are its only two of transition metals: Ti(NMe2)4 with NH3 is ten million times too slow, for no known reason, and Fe(CO)4 with H2, which changes spin, 20,000 times too fast. Its 20 activation energies are off by 7 kJ/mol (42%), which missed. In that order CCSD(T), which lacks that Ti case, is off by 6%, 16%, elevenfold, eightfold and 21%. Four more cases have no calculated rate. Nearly all the rates are of silanes and germanes, and none is of Mo, W, Ru, Rh or Ir, nor of an exchange between centres, a silylation, an addition to an oxo or a transfer of O.", "In 47 random cases with a rate, most of them small, a separate search from other random starts gave one over ten times higher in 1 (2%), by 300,000 times, and over ten times lower in 2.", "DFT refines only the potential's lowest saddle for a stage, unless that fails. "], "molecules": {"HfI4": {"spin": "singlet", "reacting_bonds": ["Hf–I 2.64 Å, order 1.26"], "charges_e": ["Hf +0.39"], "dipole_D": 0.0, "symmetry_number": 12}, "CH3OH": {"spin": "singlet", "reacting_bonds": ["H–O 0.96 Å, order 0.98"], "dipole_D": 1.78, "symmetry_number": 1}, "Hf(CH3O)I3": {"spin": "singlet", "reacting_bonds": ["Hf–O 1.87 Å, order 1.21"], "charges_e": ["Hf +0.52"], "dipole_D": 3.2, "symmetry_number": 3}, "HI": {"spin": "singlet", "reacting_bonds": ["H–I 1.61 Å, order 0.99"], "dipole_D": 0.51, "symmetry_number": 1}}, "reaction_enthalpy_at_298_K_kJ_mol": {"ωB97M-V": -31.3, "PW6B95-D3(BJ)": -19.4, "PBE0-D3(BJ)": -17.3, "r²SCAN-D4": -27.0, "CCSD(T)": -23.2, "range": "14.0 kJ/mol, 59% of their mean size", "signs": "agree"}, "of_which_zero_point_kJ_mol": -12.6, "reaction_entropy_at_298_K_J_mol_K": 5.0, "ωB97M-V_reaction_free_energy_at_1_bar_kJ_mol": {"100 °C": -32.9, "200 °C": -33.1, "300 °C": -33.4, "400 °C": -33.7}, "paths": [{"whole_spin": "singlet", "tries": 192, "path": "The lowest found. A lower one may exist.", "stages": [{"saddle_between": "the reactants' complex and the products' complex, by descents in DFT", "imaginary_mode_cm-1": "544i", "enthalpy_over_the_free_reactants_at_298_K_kJ_mol": {"ωB97M-V": 0.0, "PW6B95-D3(BJ)": 4.7, "PBE0-D3(BJ)": 0.9, "r²SCAN-D4": -4.8, "CCSD(T)": -0.1, "range": "9.5 kJ/mol, of values near zero", "signs": "differ"}, "of_which_zero_point_kJ_mol": -12.8, "entropy_at_298_K_J_mol_K": -146.7, "parting": ["Hf–I 3.10 Å, order 0.40", "H–O 1.49 Å, order 0.16"], "forming": ["Hf–O 1.98 Å, order 0.88", "H–I 1.72 Å, order 0.76"], "charge_on_the_first_reactants_atoms_e": 0.0, "structure_Å": "Hf 0.00 0.00 0.00; I -2.28 -0.74 1.97; I -0.85 2.53 0.12; I 1.73 -0.78 1.87; I 1.63 0.15 -2.11; C -1.42 -2.15 -1.97; H -1.38 -3.22 -1.70; H -2.42 -1.92 -2.38; H -0.65 -1.94 -2.73; O -1.18 -1.36 -0.82; H -2.05 -1.39 0.39"}], "lowest_complexes_found": [{"what": "the reactants' complex", "enthalpy_over_the_free_reactants_at_298_K_kJ_mol": {"ωB97M-V": -78.6, "PW6B95-D3(BJ)": -72.0, "PBE0-D3(BJ)": -70.3, "r²SCAN-D4": -68.5, "range": "10.1 kJ/mol, 14% of their mean size", "signs": "agree"}, "entropy_at_298_K_J_mol_K": -137.5, "parting": ["Hf–I 2.71 Å, order 1.03", "H–O 0.97 Å, order 0.92"], "forming": ["Hf–O 2.29 Å, order 0.35", "H–I 2.77 Å, order 0.04"], "charge_on_the_first_reactants_atoms_e": -0.21}]}], "rates": {"°C": [100, 200, 300, 400], "log10_rate_constant_cm3_per_molecule_and_s": {"ωB97M-V": [-14.2, -14.1, -14.0, -13.9], "PW6B95-D3(BJ)": [-14.7, -14.5, -14.3, -14.2], "PBE0-D3(BJ)": [-14.3, -14.1, -14.0, -13.9], "r²SCAN-D4": [-13.5, -13.5, -13.5, -13.5], "CCSD(T)": [-14.2, -14.1, -14.0, -13.8], "range": [1.2, 1.0, 0.8, 0.7]}, "ωB97M-V_log10_chance_per_collision": [-4.8, -4.7, -4.7, -4.6], "ωB97M-V_limited_at_300_°C_by": "a saddle", "ωB97M-V_tunnelling_factor_at_the_highest_saddle": [0.96, 0.95, 0.95, 0.95]}, "run_times": ["search over shapes, conformers and spins, with the learned potential OrbMol-v2, 4 runs (2 to 9 atoms): 7 to 21 s each on 4 vCPUs (AMD EPYC, Intel Xeon).", "ωB97X-D3(BJ) relaxations and vibrations, and single points in four functionals, in PySCF, 2 runs (5 to 9 atoms): 308 to 520 s each on 8 vCPUs (AMD EPYC).", "ωB97X-D3(BJ) relaxations and vibrations, and single points in four functionals, in PySCF, 2 runs (2 to 6 atoms): 11 to 31 s each on 4 vCPUs (AMD EPYC).", "search for a reaction's path, with the learned potential OrbMol-v2, 2 runs (11 atoms): 227 to 489 s each on 16 vCPUs (AMD EPYC).", "ωB97X-D3(BJ) saddle search and vibrations, and single points in four functionals, in PySCF (11 atoms): 2,147 s on 16 vCPUs (AMD EPYC).", "ωB97X-D3(BJ) relaxation of a complex, its vibrations, and single points in four functionals, in PySCF (11 atoms): 714 s on 16 vCPUs (AMD EPYC).", "CCSD(T) in a triple-zeta basis, and MP2 in that and a quadruple-zeta one, in PySCF (11 atoms): 5,472 s on 32 vCPUs (AMD EPYC).", "CCSD(T) in a triple-zeta basis, and MP2 in that and a quadruple-zeta one, in PySCF, 2 runs (5 to 9 atoms): 1,367 to 1,728 s each on 16 vCPUs (AMD EPYC, Intel Xeon).", "CCSD(T) in a triple-zeta basis, and MP2 in that and a quadruple-zeta one, in PySCF, 2 runs (2 to 6 atoms): 5 to 21 s each on 4 vCPUs (AMD EPYC)."]}